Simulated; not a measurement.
{"formula": "Y5AlBi2", "space_group": "Pnma", "property": "Bader charges", "method": {"name": "r²SCAN+rVV10, with Bader's analysis of the density", "program": "our DFT code", "known_error": "In our tests on over 100 crystals, our DFT code's and VASP's mean charges of an element differed by 0.01 e in the median, and by about 0.3 e at most, in perchlorates, where our DFT code's match a calculation with all the electrons."}, "notes": ["Sites are numbered by element in the order of the structure's list, and are given only where an element's atoms differ by 0.05 e or more.", "A Bader charge is not an oxidation state: in a salt it's usually smaller, and in an alloy it also counts how the atoms share the space.", "Our own script averages the atoms' charges, and gives any maximum of the density on a bond between two like atoms of a non-metal or metalloid to those atoms.", "Electrons between the atoms, as in an electride, count as an atom's unless the density has a maximum there.", "The values leave out spin–orbit coupling."], "caution": "The crystal's structure or ground state is in some doubt; see the notes after the results.", "structure": {"cell": {"a": 12.054, "b": 9.327, "c": 8.162}, "sites": [["Y", "4c", 0.001, 0.25, 0.034], ["Y", "4c", 0.22, 0.25, 0.3262], ["Y", "4c", 0.2963, 0.25, 0.8533], ["Y", "8d", 0.0661, 0.0525, 0.6822], ["Al", "4c", 0.4775, 0.25, 0.0955], ["Bi", "8d", 0.1735, 0.5078, 0.0639]], "relaxed_in": "r²SCAN+rVV10", "starting_structure": "a guess, made by putting other elements into another crystal's structure, and relaxing or resizing it with learned potentials"}, "values": {"mean_charges_e": {"Y": 1.26, "Al": -2.37, "Bi": -1.95}, "charges_of_unlike_sites_e": {"Y1": 1.0, "Y2": 1.46, "Y3": 1.32, "Y4": 1.25}, "mean_basin_volumes_Å3": {"Y": 20.6, "Al": 39.3, "Bi": 43.6}}, "ground_state": {"method": "r²SCAN+rVV10", "program": "our DFT code", "energy_above_hull_meV_per_atom": 1, "magnetic_order": "ferromagnetic"}, "notes_on_the_results": {"notes": ["The remaining notes are on the crystal's structure and ground state.", "DFT often gives a metal weak moments that the real one lacks, so this one's may not be real."]}, "run_times": {"this_property": ["Our DFT code, r²SCAN+rVV10 single point with Bader charges, 2 runs (32 atoms, 96 k-points, spin-polarised): 91 s to 4.2 min each on 16 vCPUs (AMD EPYC)."]}}